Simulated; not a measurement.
{"reaction": "GeCl4 + GeH3 → GeCl3 + GeH3Cl", "what": "Abstraction in the gas: GeH3 takes Cl from Ge.", "about": "One reaction of two uncharged molecules in the gas. The first is a precursor for atomic layer or chemical vapour deposition, a fragment of one or the product of its earlier exchanges, and the other a co-reactant, etchant, by-product or radical that it may meet. Such reactions run where doses overlap, and are only analogues of those on a surface. The reaction was listed by rule, so the same pair may react faster in another way, and its molecules may never have been made. Each is taken as a monomer, though some, such as BH3 and many of Al's, dimerise. Formulas show which atoms are joined, and no multiple bonds.", "method": {"program": "PySCF 2.15.1, in Gaussian basis sets with density fitting. Elements beyond Kr have scalar-relativistic core potentials, and lighter ones no relativity.", "search": "The learned potential OrbMol-v2 searched each molecule's shapes, conformers and spins. It sought the path from random guesses with the bonds half made, and by drawing the free molecules together, and followed each saddle down on both sides. Isomers of one complex are taken to interconvert freely.", "structures": "The lowest few forms of each molecule and the lowest path's saddles were relaxed in ωB97X-D3(BJ), in def2-TZVP with def2-SVP on C and H. So were that path's intermediates, and the reactants' complex and the deepest one where the potential binds them by over 34 kJ/mol, in one whole spin. That functional also gave the harmonic vibrations (by finite differences), the dipoles, the Mayer bond orders and the Hirshfeld charges, whose free atoms are spherical, spin-restricted Hartree–Fock ones.", "energies": "Single points on those structures in def2-TZVPD, with no counterpoise correction. ωB97M-V is the main method, and each molecule has the spin that is lowest in it. Open shells are unrestricted, and so is a singlet saddle, pair's complex or molecule with a partly filled d shell, where ωB97X-D3(BJ) finds that lower. Those states were tested for stability only in that functional, from which the others start. The d⁰ molecules of Cr, Ru and Os were tested too, unless a doubt says otherwise, but are taken as open shells only where all four functionals prefer that by 8 kJ/mol or more, since exact exchange favours it. Other singlet molecules are restricted and untested. r²SCAN has no exact exchange, and usually puts barriers too low. Spin–orbit coupling is left out, but for the levels of free O, OH and halogen atoms, which are from separate first-order PBE0 runs in our DFT code.", "CCSD(T)": "On restricted Hartree–Fock orbitals with a frozen core, in def2-TZVPP, plus MP2's change on going to def2-QZVPP. It isn't extrapolated to a complete basis. Transition metals' outer s and p shells, and the d shells of Ga to Br and In to I, are correlated in these valence bases with no counterpoise correction, which overbinds their saddles and complexes (by up to 26 kJ/mol, or 39%, in a few tests in MP2).", "thermal_terms": "Ideal gases at 1 bar, of rigid rotors with unscaled harmonic vibrations, each in one conformer. The entropy of modes under about 100 cm⁻¹ is damped by Grimme's formula. All the methods share these terms.", "rates": "Transition-state theory from the free reactants over each saddle, with Eckart's tunnelling. That is in series with their meeting, as hard spheres 5 Å across, and with the products' parting, by detailed balance with such a meeting (or for a single product, with its falling apart at kT/h). They're forward rates, in the limit of high pressure, with any complex in a steady state. An error of 10 kJ/mol changes one eightfold at 300 °C. The shared entropies' error can be tenfold too, and isn't in the spread."}, "known_errors": ["Against measurements on small molecules, ωB97M-V missed three of our five marks. Its reaction enthalpies are off by 7 kJ/mol on average (8%) in 27 cases with no transition metal, which passed, and by 20 (24%) in 14 with one, which missed. Its 16 rates of abstraction are off threefold on average, which passed. Its 12 other rates are off twentyfold, and their changes between like cases by 106%, which missed. The worst are its only two of transition metals: Ti(NMe2)4 with NH3 is ten million times too slow, for no known reason, and Fe(CO)4 with H2, which changes spin, 20,000 times too fast. Its 20 activation energies are off by 7 kJ/mol (42%), which missed. In that order CCSD(T), which lacks that Ti case, is off by 6%, 16%, elevenfold, eightfold and 21%. Four more cases have no calculated rate. Nearly all the rates are of silanes and germanes, and none is of Mo, W, Ru, Rh or Ir, nor of an exchange between centres, a silylation, an addition to an oxo or a transfer of O.", "In 47 random cases with a rate, most of them small, a separate search from other random starts gave one over ten times higher in 1 (2%), by 300,000 times, and over ten times lower in 2.", "DFT refines only the potential's lowest saddle for a stage, unless that fails. "], "molecules": {"GeCl4": {"spin": "singlet", "reacting_bonds": ["Ge–Cl 2.11 Å, order 1.12"], "charges_e": ["Ge +0.42"], "dipole_D": 0.0, "symmetry_number": 12}, "GeH3": {"spin": "doublet", "dipole_D": 0.02, "symmetry_number": 3}, "GeCl3": {"spin": "doublet", "dipole_D": 1.22, "symmetry_number": 3}, "GeH3Cl": {"spin": "singlet", "reacting_bonds": ["Ge–Cl 2.15 Å, order 1.01"], "charges_e": ["Ge +0.33"], "dipole_D": 2.04, "symmetry_number": 3}}, "reaction_enthalpy_at_298_K_kJ_mol": {"ωB97M-V": -27.2, "PW6B95-D3(BJ)": -36.3, "PBE0-D3(BJ)": -29.6, "r²SCAN-D4": -29.6, "CCSD(T)": -18.5, "range": "17.8 kJ/mol, 63% of their mean size", "signs": "agree"}, "of_which_zero_point_kJ_mol": 6.6, "reaction_entropy_at_298_K_J_mol_K": 21.5, "ωB97M-V_reaction_free_energy_at_1_bar_kJ_mol": {"100 °C": -35.3, "200 °C": -37.4, "300 °C": -39.4, "400 °C": -41.4}, "paths": [{"whole_spin": "doublet", "tries": 192, "path": "The lowest found. A lower one may exist.", "stages": [{"saddle_between": "the reactants' complex and the products' complex, by descents in DFT", "imaginary_mode_cm-1": "350i", "enthalpy_over_the_free_reactants_at_298_K_kJ_mol": {"ωB97M-V": 35.0, "PW6B95-D3(BJ)": 12.5, "PBE0-D3(BJ)": 11.5, "r²SCAN-D4": 7.3, "CCSD(T)": 37.0, "range": "29.7 kJ/mol, 144% of their mean size", "signs": "agree"}, "of_which_zero_point_kJ_mol": 2.4, "entropy_at_298_K_J_mol_K": -118.2, "parting": ["Ge–Cl 2.29 Å, order 0.76"], "forming": ["Ge–Cl 2.55 Å, order 0.39"], "other_bonds_between_the_two": ["Ge–Ge 4.83 Å, order 0.13"], "charge_on_the_first_reactants_atoms_e": -0.12, "spin_on_them": 0.47, "structure_Å": "Cl 0.00 0.00 0.00; Ge 1.48 1.08 -1.09; Cl 3.27 -0.07 -1.12; Cl 1.87 2.91 -0.06; Cl 0.76 1.50 -3.22; Ge -0.04 1.96 -5.59; H -1.43 2.58 -5.46; H -0.07 0.60 -6.30; H 0.99 2.92 -6.21"}]}], "rates": {"°C": [100, 200, 300, 400], "log10_rate_constant_cm3_per_molecule_and_s": {"ωB97M-V": [-17.6, -16.5, -15.8, -15.3], "PW6B95-D3(BJ)": [-14.4, -14.0, -13.7, -13.5], "PBE0-D3(BJ)": [-14.3, -13.9, -13.7, -13.5], "r²SCAN-D4": [-13.7, -13.5, -13.3, -13.1], "CCSD(T)": [-17.9, -16.7, -16.0, -15.4], "range": [4.2, 3.2, 2.7, 2.3]}, "ωB97M-V_log10_chance_per_collision": [-8.1, -7.0, -6.4, -5.9], "ωB97M-V_limited_at_300_°C_by": "a saddle", "ωB97M-V_tunnelling_factor_at_the_highest_saddle": [1.1, 1.1, 1.0, 1.0]}, "run_times": ["search over shapes, conformers and spins, with the learned potential OrbMol-v2, 4 runs (4 to 5 atoms): 11 to 14 s each on 4 vCPUs (AMD EPYC, Intel Xeon).", "ωB97X-D3(BJ) relaxations and vibrations, and single points in four functionals, in PySCF, 2 runs (4 to 5 atoms): 176 to 189 s each on 8 vCPUs (AMD EPYC).", "ωB97X-D3(BJ) relaxations and vibrations, and single points in four functionals, in PySCF, 2 runs (4 to 5 atoms): 32 to 82 s each on 4 vCPUs (AMD EPYC).", "search for a reaction's path, with the learned potential OrbMol-v2, 2 runs (9 atoms): 102 to 304 s each on 16 vCPUs (AMD EPYC).", "ωB97X-D3(BJ) saddle search and vibrations, and single points in four functionals, in PySCF (9 atoms): 2,301 s on 8 vCPUs (AMD EPYC).", "CCSD(T) in a triple-zeta basis, and MP2 in that and a quadruple-zeta one, in PySCF (9 atoms): 4,281 s on 32 vCPUs (AMD EPYC).", "CCSD(T) in a triple-zeta basis, and MP2 in that and a quadruple-zeta one, in PySCF, 2 runs (4 to 5 atoms): 247 to 482 s each on 8 vCPUs (AMD EPYC).", "CCSD(T) in a triple-zeta basis, and MP2 in that and a quadruple-zeta one, in PySCF, 2 runs (4 to 5 atoms): 41 to 65 s each on 4 vCPUs (AMD EPYC)."]}